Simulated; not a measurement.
{"film": "amorphous In–Zn oxide (In:Zn = 2:1)", "defect": "one Cl in place of an O", "method": "Plane-wave PAW DFT in our DFT code, at the one k-point (¼, ¼, ¼) and at the film's own fixed lattice. r²SCAN found the structures, with the middle of a smooth cutoff at 330 eV in the searches and then at 540 eV. HSE06, DD-PBE0 and HISS are single points at those structures, at 510 eV. DD-PBE0 has 1/ε∞ = 0.246 of exact exchange, by the film's calculated ε∞, and HISS is a double range-separated hybrid. An even number of electrons was relaxed without spin, and then tested for a lower magnetic state in r²SCAN, but not in the hybrids. \"HSE06, relaxed\" is no single point, but has each structure converged again in HSE06. At each charge DFT relaxed starting structures about the site. Where a first round of those gave a form of the wanted sort, with an even number of electrons, a learned potential proposed more. The lowest form of that sort was taken, which needn't be the lowest in the cell. Where hops were searched, it then settled, step by step, into any lower minimum that it reaches with its charge kept, either over less than 0.2 eV or, if that minimum is no hop away, by a way no higher than its lowest hop. The film wasn't annealed about it. At +1 it's the ion Cl⁻ at the chosen O's site, or within 2.5 Å of it. At −1, r²SCAN searched for a form that traps two further electrons on metals, of which one lies within 4.2 Å of that site or of the ion. Where there is none, or the level (+1/−1) lies over the conduction edge, it's a shallow donor as far as this search shows, and any such trap is at most metastable. Its starts had the ion at or beside its site, so that form and level are for an ion that has had no time to diffuse away. Parting into a neutral vacancy and a distant ion is often lower, and is estimated apart, where both were calculated. That adds the vacancy's formation energy to that of the added ion that is its cell's lowest in r²SCAN, with no interaction or barrier. Charge 0 wasn't searched, since all three traps of one electron that we tested gave it to the band in a larger cell. A hop moves the defect by over 1.5 Å, or changes which anions are bonded to each other. It keeps its charge all the way, and in r²SCAN has a barrier back of at least 0.15 eV. Ways on which the charge leaves for a band weren't aimed at, and don't count. A move of under 2.5 Å counts only if the ion both loses a metal and gains one. Changing places with an O was hardly searched. A hop may only cross the void that it's in, and leaving that can take several times as much, so the lowest doesn't show how mobile it is. Its hops were aimed at places between the film's atoms. Most leave its own site vacant, though an O may move in. Those by way of a second vacancy, which may be far lower, weren't searched. A hop's barrier is r²SCAN's highest saddle over the start, with no zero-point energy or correction for images. Where it has several, those within 0.1 eV of that one were tested too, and some lower ones, as where its prefactor is large. Its rate adds the waiting time over any of them that lengthens the wait by a quarter or more in some method. An untested one may still be the slowest. A rate is along that one way, and counts no time in any minimum but the start. A hop's end may fall further. A single hop may be undone, so these aren't the activation energies of diffusion. Rates are from harmonic transition-state theory with quantum modes and no thermal expansion, times Skodje and Truhlar's tunnelling factor for a parabolic barrier. A prefactor is one saddle's rate divided by exp(−barrier/kT), so it includes the zero-point energy, which the barrier leaves out. Every method's rate has r²SCAN's prefactor, in which any other mode within 15 cm⁻¹ of zero counts as 15. A hop is a site's lowest of its sort in r²SCAN, even where the defect would sooner ionise. A site has no value where none of that sort was converged, and may have none where its search suggests a lower one, so those that have one needn't be typical. Nor has it one in a method in which the hop is shallow, with a filled level at its start or a counted saddle over the conduction edge or within 0.3 eV of it. Of a site's hops that end with the same sort of bonds among anions, only the lowest counts, and none does where a lower way was left unjoined. Two sites that lead to one form and hop count once. Each quantity is over the sites that have it in all the methods shown, if there are at least four, and a method that lacks over a fifth of its sites isn't shown. Any groups are by the metals about the defect's anion at the start.", "film's_making": "The film is modelled by 8 cubic, periodic and stoichiometric cells of 168 atoms, with no surface and no hydrogen of their own. A learned potential cooled each from a melt, at 30 K/ps from 1,900 to 700 K, at no pressure. Most compositions were cooled more slowly, but those like this one then tend to crystallise. r²SCAN relaxed the cells to zero pressure, though a cube keeps a shear stress of about 1 GPa, and aged them: it put a vacancy (neutral, and +2) or a proton at each O, or a hydride beside each metal atom, relaxed, undid that and relaxed again, and kept any form that was over 0.04 eV lower with no O–O or metal–metal bond. A wider search can still find lower ones. A sputtered or ALD film isn't made so, and its structure may differ.", "known_errors": {"hops": "At 14 sites of seven such defects in two compositions, r²SCAN's search was repeated with about twice the starts and paths. Two, of F and Cl in an O's place, found lower starts and hadn't ended. Of the others' 14 lowest barriers, eight stayed within 0.05 eV, and six fell, by 3 to 23%, so a lower hop is often missed. Converged again in cells four times as large, in r²SCAN at the lower cutoff, 13 barriers moved by 0.06 eV (root mean square; 4% of their mean), and one of them by about 20%. Another, which moves 26 atoms, didn't converge there. At the same structures, 94 r²SCAN barriers, none of them O₂'s, differed in VASP by 0.05 eV (root mean square; 4% of their mean), and the oxide ion's by 9%. Against the RPA at the same structures, 131 barriers of F, Cl, N₂ and the oxide ion differed by 8% in r²SCAN, 4% in HSE06, 5% in DD-PBE0 and 14% in HISS (root mean squares, over their mean of 1.3 eV). These defects' prefactors weren't tested, and nor was the harmonic approximation."}, "lab_check": {"hops": "We know of no measured barrier or rate that is surely this defect's, so these values are unchecked."}, "density_g/cm³": 6.48, "sites": "8 in 8 cells, each an O that was chosen at random, apart from its cell's others", "sites_at_which_a_hop_was_found,_by_charge": {"+1": 8}, "the barrier of the lowest hop found at charge +1 (Cl moves to another place), in eV": {"sites": 4, "mean": {"r²SCAN": 1.55, "HSE06": 1.58, "DD-PBE0": 1.58, "HISS": 1.7, "HSE06, relaxed": 1.57}, "standard_deviation": {"r²SCAN": 0.93, "HSE06": 0.97, "DD-PBE0": 0.97, "HISS": 1.13, "HSE06, relaxed": 0.96}, "least": {"r²SCAN": 0.83, "HSE06": 0.79, "DD-PBE0": 0.79, "HISS": 0.73, "HSE06, relaxed": 0.77}, "most": {"r²SCAN": 2.85, "HSE06": 2.98, "DD-PBE0": 2.98, "HISS": 3.33, "HSE06, relaxed": 2.95}, "note": "Those that have it needn't be typical."}, "log10 of the rate per second of the lowest hop found at charge +1 (Cl moves to another place), at 100 °C": {"sites": 4, "mean": {"r²SCAN": -7.4, "HSE06": -7.8, "DD-PBE0": -7.9, "HISS": -9.5, "HSE06, relaxed": -7.7}, "standard_deviation": {"r²SCAN": 11.7, "HSE06": 12.1, "DD-PBE0": 12.1, "HISS": 14.1, "HSE06, relaxed": 12.0}}, "log10 of the rate per second of the lowest hop found at charge +1 (Cl moves to another place), at 250 °C": {"sites": 4, "mean": {"r²SCAN": -1.4, "HSE06": -1.7, "DD-PBE0": -1.7, "HISS": -2.9, "HSE06, relaxed": -1.6}, "standard_deviation": {"r²SCAN": 8.1, "HSE06": 8.4, "DD-PBE0": 8.4, "HISS": 9.8, "HSE06, relaxed": 8.3}}, "log10 of the rate per second of the lowest hop found at charge +1 (Cl moves to another place), at 400 °C": {"sites": 4, "mean": {"r²SCAN": 1.9, "HSE06": 1.7, "DD-PBE0": 1.7, "HISS": 0.7, "HSE06, relaxed": 1.7}, "standard_deviation": {"r²SCAN": 6.1, "HSE06": 6.4, "DD-PBE0": 6.4, "HISS": 7.5, "HSE06, relaxed": 6.3}}}